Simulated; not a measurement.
{"series": "Wet etching by H₃O⁺ (hydrolysis), with 3 further water molecules: M(OH)₂(H₂O)–OM(OH)₂(H₂O)", "what_changes": "the element M", "about": "These values are gathered from the members' own records, and the series may have further members that aren't given here. A pair of members is compared in the methods that have both. The methods disagree on it if two put it in opposite orders, each by more than any stated margin, and it's otherwise too close to tell if one is within that margin. Signs are counted likewise. A percentage is null where the mean size is within the margin. Agreement between methods doesn't show that they're right.", "quantities": [{"quantity": "the free-energy barrier at 25 °C, in kJ/mol, as the largest rise from the separate reactants, their complex or an intermediate", "methods_and_checks": ["Each cluster is a free molecule, whose name gives the bond that breaks after a dash, or as atoms 1 and 2 of its SMILES, and one step's rate isn't a film's etch rate. The functionals' values are def2-TZVPD single points by PySCF 2.15.1, in SMD water unless another continuum is named, on B3LYP-D4's structures, which a learned potential proposed, and with B3LYP-D4's vibrations. Any CCSD(T) is Psi4 1.11's DLPNO, with MP2's correction to the basis limit and ωB97M-V's solvation. The separate reactants are the cluster alone, and the etchant with its waters, each at 1 mol/L but for water, which is pure. Every method's barrier is along the path whose top is the lowest found by ωB97M-V, though it may start from a minimum beside that path, and every method's highest free energy is on that same path, which needn't be the lowest by the other methods. These calculations missed their check against measurements. ωB97M-V's barriers are 13 kJ/mol (17%) off on average for molecules in water, and order 49 of 53 clearly different pairs rightly, but its differences are about as far off as the measured ones are large. Against films' etch rates it's 27 kJ/mol (30%) off for Si, Ge and their compounds, and 44 (54%) too low for metals' oxides. It orders only 24 of 35 clear pairs of films rightly, and wrongly makes nitride faster than silica in dilute HF, and Ge slower than Si in H₂O₂.", "A metal starts with at most four neighbours here, fewer than it has in many solids, and so may react far more easily than its film. Its levels include its uptake of water, which is taken to be fast, so they aren't like for like with a nonmetal's. It can take up only the case's own few waters, which it shares with any second metal, so it may still have too few.", "Water's own path also runs in such a bath, so a barrier above water's doesn't mean that this etchant slows the step."], "members": [{"member": "Al(OH)₂(H₂O)–OAl(OH)₂(H₂O)", "note": "Hydrolysis. The cluster's form has OH(Al) and OH(Al)(Al) in place of the named form's O(Al)(Al) and OH₂(Al), since none was found that is clearly lower by ωB97M-V.", "ωB97M-V": 54.9, "PBE0-D3(BJ)": 49.9, "r²SCAN-D4": 47.7, "LC-ωPBE-D3(BJ)": 53.4, "CCSD(T)": 58.4, "ωB97M-V in C-PCM": 70.2}, {"member": "Ga(OH)₂(H₂O)–OGa(OH)₂(H₂O)", "note": "Hydrolysis. The cluster's form has OH(Ga) and OH(Ga)(Ga) in place of the named form's O(Ga)(Ga) and OH₂(Ga), since none was found that is clearly lower by ωB97M-V.", "ωB97M-V": 41.8, "PBE0-D3(BJ)": 32.5, "r²SCAN-D4": 34.3, "LC-ωPBE-D3(BJ)": 36.0, "ωB97M-V in C-PCM": 52.6}, {"member": "In(OH)₂(H₂O)–OIn(OH)₂(H₂O)", "note": "Hydrolysis. The cluster's form has OH(In) and OH(In)(In) in place of the named form's O(In)(In) and OH₂(In), since none was found that is clearly lower by ωB97M-V.", "ωB97M-V": 43.7, "PBE0-D3(BJ)": 46.9, "r²SCAN-D4": 43.2, "LC-ωPBE-D3(BJ)": 44.5, "ωB97M-V in C-PCM": 40.7}, {"member": "Sc(OH)₂(H₂O)–OSc(OH)₂(H₂O)", "note": "Hydrolysis. The cluster's form has OH(Sc) and OH(Sc)(Sc) in place of the named form's O(Sc)(Sc) and OH₂(Sc), since none was found that is clearly lower by ωB97M-V.", "ωB97M-V": 49.9, "PBE0-D3(BJ)": 40.9, "r²SCAN-D4": 42.7, "LC-ωPBE-D3(BJ)": 45.4, "ωB97M-V in C-PCM": 48.9}, {"member": "Y(OH)₂(H₂O)–OY(OH)₂(H₂O)", "note": "Hydrolysis. The cluster's form has OH(Y) and OH(Y)(Y) in place of the named form's O(Y)(Y) and OH₂(Y), since none was found that is clearly lower by ωB97M-V. Its record lists a doubt.", "ωB97M-V": 44.3, "PBE0-D3(BJ)": 31.1, "r²SCAN-D4": 34.7, "LC-ωPBE-D3(BJ)": 38.5, "ωB97M-V in C-PCM": 65.7}], "agreement": {"margin": 4.0, "all methods": {"on_each_member's_sign": {"agree": 5, "disagree": 0}, "on_each_pair's_order": {"agree": 3, "disagree": 4, "too_close_to_tell": 3}}, "PBE0-D3(BJ) against ωB97M-V": {"on_each_member's_sign": {"agree": 5, "disagree": 0}, "on_each_pair's_order": {"agree": 5, "disagree": 1, "too_close_to_tell": 4}, "mean_difference": -6.66, "mean_absolute_difference_as_percent_of_the_mean_size": 16.9, "mean_absolute_difference_in_changes_between_members_as_percent_of_their_mean_size": 114.5}, "r²SCAN-D4 against ωB97M-V": {"on_each_member's_sign": {"agree": 5, "disagree": 0}, "on_each_pair's_order": {"agree": 6, "disagree": 0, "too_close_to_tell": 4}, "mean_difference": -6.4, "mean_absolute_difference_as_percent_of_the_mean_size": 13.6, "mean_absolute_difference_in_changes_between_members_as_percent_of_their_mean_size": 57.1}, "LC-ωPBE-D3(BJ) against ωB97M-V": {"on_each_member's_sign": {"agree": 5, "disagree": 0}, "on_each_pair's_order": {"agree": 6, "disagree": 0, "too_close_to_tell": 4}, "mean_difference": -3.36, "mean_absolute_difference_as_percent_of_the_mean_size": 7.8, "mean_absolute_difference_in_changes_between_members_as_percent_of_their_mean_size": 54.0}, "ωB97M-V in C-PCM against ωB97M-V": {"on_each_member's_sign": {"agree": 5, "disagree": 0}, "on_each_pair's_order": {"agree": 5, "disagree": 1, "too_close_to_tell": 4}, "mean_difference": 8.7, "mean_absolute_difference_as_percent_of_the_mean_size": 22.0, "mean_absolute_difference_in_changes_between_members_as_percent_of_their_mean_size": 200.9}}}, {"quantity": "the path's highest free energy above the separate reactants at 25 °C, in kJ/mol", "methods_and_checks": ["Each cluster is a free molecule, whose name gives the bond that breaks after a dash, or as atoms 1 and 2 of its SMILES, and one step's rate isn't a film's etch rate. The functionals' values are def2-TZVPD single points by PySCF 2.15.1, in SMD water unless another continuum is named, on B3LYP-D4's structures, which a learned potential proposed, and with B3LYP-D4's vibrations. Any CCSD(T) is Psi4 1.11's DLPNO, with MP2's correction to the basis limit and ωB97M-V's solvation. The separate reactants are the cluster alone, and the etchant with its waters, each at 1 mol/L but for water, which is pure. Every method's barrier is along the path whose top is the lowest found by ωB97M-V, though it may start from a minimum beside that path, and every method's highest free energy is on that same path, which needn't be the lowest by the other methods. These calculations missed their check against measurements. ωB97M-V's barriers are 13 kJ/mol (17%) off on average for molecules in water, and order 49 of 53 clearly different pairs rightly, but its differences are about as far off as the measured ones are large. Against films' etch rates it's 27 kJ/mol (30%) off for Si, Ge and their compounds, and 44 (54%) too low for metals' oxides. It orders only 24 of 35 clear pairs of films rightly, and wrongly makes nitride faster than silica in dilute HF, and Ge slower than Si in H₂O₂.", "A metal starts with at most four neighbours here, fewer than it has in many solids, and so may react far more easily than its film. Its levels include its uptake of water, which is taken to be fast, so they aren't like for like with a nonmetal's. It can take up only the case's own few waters, which it shares with any second metal, so it may still have too few.", "Water's own path also runs in such a bath, so a barrier above water's doesn't mean that this etchant slows the step."], "members": [{"member": "Al(OH)₂(H₂O)–OAl(OH)₂(H₂O)", "ωB97M-V": 8.1, "PBE0-D3(BJ)": 10.6, "r²SCAN-D4": -1.0, "LC-ωPBE-D3(BJ)": 11.8, "CCSD(T)": 16.5, "ωB97M-V in C-PCM": 5.6}, {"member": "Ga(OH)₂(H₂O)–OGa(OH)₂(H₂O)", "ωB97M-V": 17.3, "PBE0-D3(BJ)": 20.0, "r²SCAN-D4": 5.5, "LC-ωPBE-D3(BJ)": 24.5, "ωB97M-V in C-PCM": 16.6}, {"member": "In(OH)₂(H₂O)–OIn(OH)₂(H₂O)", "ωB97M-V": -52.9, "PBE0-D3(BJ)": -34.5, "r²SCAN-D4": -58.8, "LC-ωPBE-D3(BJ)": -43.6, "ωB97M-V in C-PCM": -77.9}, {"member": "Sc(OH)₂(H₂O)–OSc(OH)₂(H₂O)", "ωB97M-V": -82.0, "PBE0-D3(BJ)": -61.3, "r²SCAN-D4": -77.6, "LC-ωPBE-D3(BJ)": -71.4, "ωB97M-V in C-PCM": -111.5}, {"member": "Y(OH)₂(H₂O)–OY(OH)₂(H₂O)", "ωB97M-V": -91.1, "PBE0-D3(BJ)": -75.3, "r²SCAN-D4": -91.6, "LC-ωPBE-D3(BJ)": -83.4, "ωB97M-V in C-PCM": -123.4}], "agreement": {"margin": 4.0, "all methods": {"on_each_member's_sign": {"agree": 4, "disagree": 0, "too_close_to_tell": 1}, "on_each_pair's_order": {"agree": 10, "disagree": 0}}, "PBE0-D3(BJ) against ωB97M-V": {"on_each_member's_sign": {"agree": 5, "disagree": 0}, "on_each_pair's_order": {"agree": 10, "disagree": 0}, "mean_difference": 12.0, "mean_absolute_difference_as_percent_of_the_mean_size": 23.9, "mean_absolute_difference_in_changes_between_members_as_percent_of_their_mean_size": 17.0}, "r²SCAN-D4 against ωB97M-V": {"on_each_member's_sign": {"agree": 4, "disagree": 0, "too_close_to_tell": 1}, "on_each_pair's_order": {"agree": 10, "disagree": 0}, "mean_difference": -4.58, "mean_absolute_difference_as_percent_of_the_mean_size": 12.6, "mean_absolute_difference_in_changes_between_members_as_percent_of_their_mean_size": 13.4}, "LC-ωPBE-D3(BJ) against ωB97M-V": {"on_each_member's_sign": {"agree": 5, "disagree": 0}, "on_each_pair's_order": {"agree": 10, "disagree": 0}, "mean_difference": 7.7, "mean_absolute_difference_as_percent_of_the_mean_size": 15.3, "mean_absolute_difference_in_changes_between_members_as_percent_of_their_mean_size": 5.2}, "ωB97M-V in C-PCM against ωB97M-V": {"on_each_member's_sign": {"agree": 5, "disagree": 0}, "on_each_pair's_order": {"agree": 10, "disagree": 0}, "mean_difference": -18.0, "mean_absolute_difference_as_percent_of_the_mean_size": 35.8, "mean_absolute_difference_in_changes_between_members_as_percent_of_their_mean_size": 29.4}}}]}